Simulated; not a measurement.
{"material": "Fm-3m Cs₂SnCl₆(110) on Pnma GdAlO₃(100)", "family": "junctions of semiconductors and insulators", "design": {"substrate": "GdAlO3", "film": "Cs2SnCl6", "fit": 1}, "method": "One abrupt interface between two stoichiometric slabs in vacuum, at 0 K, with the film strained to the substrate. Indices are on the axes of each space group's standard setting. Each crystal was relaxed beforehand in r²SCAN+rVV10 in VASP. The learned potential PET-MAD ranked its faces and endings, and with D3 chose the arrangement, and but for magnetic metals and some other magnets set the film's thinning and inner displacements and each slab's far face, which DFT holds as they are. r²SCAN+rVV10 in our DFT code (PAW, 480 eV, dipole correction) relaxed up to 6 Å on each side of the interface, and the same atoms of each slab alone, for up to three pairs of endings. The values are those of the pair with the highest work of separation less the cost of its two cuts, which is the potential's less what the bare slabs gain in DFT. Band edges are those of the unstrained bulk crystals in HSE06, plus any spin–orbit shift from r²SCAN in VASP, lined up by the atoms' potentials in each slab's middle, and followed to the interface along any field there.", "check_against_measurements": {"summary": "The valence offsets were compared with published measurements on 103 pairs, whatever face was measured, and the conduction offsets on 40, many of them derived from measured gaps. They were 0.91 and 0.93 eV off (root mean square). Half of the valence offsets were within 0.38 eV, but 19 missed by over 1 eV, and the worst by 3.9 eV. Sorted afterwards, those with a face that is said to be made neutral by a partly filled plane, or with a warning of a field, did no better than predicting no change, and those with a gap of over 6 eV were about 1.2 eV off. The work and the dipole are unchecked. About a fifth of the library was added after this comparison: most of its magnets, ordered alloys and semimetals, every crystal of over 24 atoms, and those with Pr, Nd or a noble gas.", "properties": {"valence offset": {"bar": "missed, with a mean error in a change of 0.92 eV, against a bar of 0.35 and 1.76 for predicting no change", "least_change_taken_as_resolved": "0.95 eV"}, "conduction offset": {"bar": "missed, with a mean error in a change of 0.70 eV, against a bar of 0.35 and 1.42 for predicting no change", "least_change_taken_as_resolved": "0.95 eV"}}}, "known_limit": "Where our DFT code holds a lanthanide's 4f shell in the core, it uses pslibrary's PAW files with an added f projector. That projector was set by agreement with VASP, so a repeat in VASP isn't wholly independent. Our DFT code often warns that a k-mesh, which is shifted off Γ, lacks the crystal's symmetry. For 107 bulk crystals with that warning, the HSE06 gaps were within 0.1 eV of VASP's. Its effect on the slabs is untested.", "warnings": ["The 4f electrons of Gd are held in the core, as for a trivalent atom, by pslibrary's PAW files with an added f projector that was set by agreement with VASP.", "Nothing tests how far the two crystals would react in time, or whether this interface could be grown. Other faces, endings or oxygen contents can give very different values."], "caution": "Some of these results are doubtful; see the notes after them.", "substrate": {"formula": "GdAlO3", "space_group": "Pnma", "lattice_lengths_A": [5.278, 7.403, 5.214], "face": "(100)", "cells_in_the_ending": 1, "outer_planes_before_relaxing": "O₂, GdAl₂O₂ at 1.1 Å, Gd at 1.3 Å, O₂ at 2.3 Å", "on_the_relaxed_bare_face": "each element's outermost atom lies at a depth of 0.0 Å for O, 0.7 Å for Gd and 1.0 Å for Al", "hse06_gap_eV": 6.84, "r2scan_rvv10_gap_without_spin_orbit_coupling_eV": 5.81, "spin_orbit_coupling_included": true, "bare_ionisation_energy_eV": 7.83, "bare_electron_affinity_eV": 0.99}, "film": {"formula": "Cs2SnCl6", "space_group": "Fm-3m", "lattice_lengths_A": [10.288, 10.288, 10.288], "face": "(110)", "cells_in_the_ending": 1, "outer_planes_before_relaxing": "Cl₂, Cs₂SnCl₂ at 1.7 Å (the cut goes through a plane of Cl₄, and leaves it partly filled, with Cl₂)", "on_the_relaxed_bare_face": "each element's outermost atom lies at a depth of 0.0 Å for Cl, 1.7 Å for Sn and 1.8 Å for Cs", "note": "The lattice lengths are the unstrained crystal's, and the bare levels the strained film's.", "hse06_gap_eV": 3.92, "r2scan_rvv10_gap_without_spin_orbit_coupling_eV": 3.06, "spin_orbit_coupling_included": true, "bare_ionisation_energy_eV": 8.21, "bare_electron_affinity_eV": 4.3}, "fit": "1 cell of Cs₂SnCl₆(110) on 2 of GdAlO₃(100), with [1-10] along [010], in 77.2 Å² and 185 atoms; the film is strained by +1.8% and +1.4% in the plane and −0.5% along its normal", "values": {"valence_offset_eV": -1.01, "conduction_offset_eV": -3.92, "work_of_separation_J_per_m2": 0.54, "shortest_distance_across_A": 2.66, "interface_dipole_eV": -0.62, "alignment": "staggered (type II), with the lower conduction edge in Cs₂SnCl₆ and the higher valence edge in GdAlO₃"}, "standard_errors": {}, "definitions": {"valence_offset_eV": "The film's valence edge less the substrate's.", "conduction_offset_eV": "The film's conduction edge less the substrate's.", "work_of_separation_J_per_m2": "The energy to part the interface into two relaxed slabs, with the film still strained.", "shortest_distance_across_A": "The shortest distance between an atom of the substrate and one of the film.", "interface_dipole_eV": "How far joining raises the film's levels against the substrate's, from where a common vacuum level puts them."}, "search": ["the learned potential PET-MAD, with D3's dispersion, relaxed 32 placings, and has a work of separation of 0.60 J/m² for this one", "GdAlO₃ ends, before relaxing and in one cell of its face, in O₂, GdAl₂O₂ at 1.1 Å, Gd at 1.3 Å, O₂ at 2.3 Å", "Cs₂SnCl₆ ends, before relaxing and in one cell of its face, in Cl₂, Cs₂SnCl₂ at 1.7 Å (the cut goes through a plane of Cl₄, and leaves it partly filled, with Cl₂)", "the potential has no spin, and was given Y in place of Gd"], "other_endings": [], "bonding": "shortest distance across 2.66 Å (Cl–Al, the film's atom first); contacts within 1.17 times their covalent radii and 0.7 Å of both atoms' shortest: Cl–Gd 2.6 per nm² at 3.02–3.03 Å, Cs–O 5.2 per nm² at 3.05–3.13 Å", "structure": {"cell_A": [[0.0, 7.403, 0.0], [-10.429, 0.0, 0.0], [0.0, 0.0, 50.4]], "symbols": "O O Gd O Al Al O Gd O O O O Gd O Al Al O Gd O O O O Gd O Al Al O Gd O O O O Gd O Al Al O Gd O O O O Gd O Al Al O Gd O O O O Gd O Al Al O Gd O O O O Gd O Al Al O Gd O O O O Gd O Al Al O Gd O O O O Gd O Al Al O Gd O O O O Gd O Al Al O Gd O O O O Gd O Al Al O Gd O O O O Gd O Al Al O Gd O O O O Gd O Al Al O Gd O O O O Gd O Al Al O Gd O O Cl Cl Cs Cs Sn Cl Cl Cl Cl Cl Cl Cs Cs Sn Cl Cl Cl Cl Cl Cl Cs Cs Sn Cl Cl Cl Cl Cl Cl Cs Cs Sn Cl Cl Cl Cl Cl Cl Cs Cs Sn Cl Cl Cl Cl", "substrate_atoms": 140, "positions_from_the_learned_potential_A": [[-1.66, 3.58, 6.85], [-1.65, 0.12, 6.85], [-2.44, 5.55, 7.53], [-4.78, 1.85, 7.58], [-5.34, 0.09, 7.85], [-5.34, 3.61, 7.85], [-0.23, 5.55, 7.8], [-2.57, 1.85, 7.91], [-3.71, 4.0, 8.79], [-3.7, 7.11, 8.79], [-1.05, 3.39, 9.39], [-1.05, 0.31, 9.39], [-5.1, 5.55, 10.13], [-3.04, 1.85, 10.29], [-2.61, 0.01, 10.38], [-2.61, 3.69, 10.38], [-2.19, 5.55, 10.46], [-0.04, 1.85, 10.69], [-4.12, 4.01, 11.5], [-4.12, 7.09, 11.5], [-1.54, 3.39, 11.95], [-1.54, 0.32, 11.95], [-2.66, 5.55, 12.82], [-4.82, 1.85, 12.95], [-5.21, 0.0, 13.03], [-5.21, 3.7, 13.03], [-0.4, 5.55, 13.12], [-2.56, 1.85, 13.25], [-3.73, 4.0, 14.16], [-3.73, 7.1, 14.16], [-1.12, 3.4, 14.54], [-1.12, 0.3, 14.54], [-5.16, 5.55, 15.46], [-3.0, 1.85, 15.59], [-2.61, 0.0, 15.67], [-2.61, 3.7, 15.67], [-2.21, 5.55, 15.75], [-0.05, 1.85, 15.89], [-4.1, 4.0, 16.8], [-4.1, 7.1, 16.8], [-1.49, 3.4, 17.18], [-1.49, 0.3, 17.18], [-2.66, 5.55, 18.1], [-4.82, 1.85, 18.23], [-5.21, 0.0, 18.31], [-5.21, 3.7, 18.31], [-0.4, 5.55, 18.39], [-2.56, 1.85, 18.53], [-3.67, 4.03, 19.39], [-3.67, 7.08, 19.39], [-1.09, 3.4, 19.86], [-1.09, 0.31, 19.87], [-5.17, 5.55, 20.64], [-3.03, 1.85, 20.82], [-2.6, 0.01, 20.98], [-2.61, 3.69, 20.98], [-2.17, 5.55, 21.1], [-0.11, 1.85, 21.25], [-4.18, 4.01, 21.94], [-4.17, 7.1, 21.94], [-1.55, 3.36, 22.63], [-1.55, 0.34, 22.63], [-2.6, 5.55, 23.41], [-4.97, 1.85, 23.58], [-5.12, 7.29, 23.46], [-5.12, 3.81, 23.46], [-0.36, 5.55, 23.66], [-2.78, 1.85, 24.12], [-3.68, 3.91, 24.53], [-3.68, 7.2, 24.53], [-6.87, 3.58, 6.85], [-6.87, 0.12, 6.85], [-7.66, 5.55, 7.53], [-9.99, 1.85, 7.58], [-0.12, 0.09, 7.85], [-0.12, 3.61, 7.85], [-5.45, 5.55, 7.8], [-7.78, 1.85, 7.91], [-8.92, 4.0, 8.79], [-8.92, 7.11, 8.79], [-6.27, 3.39, 9.39], [-6.27, 0.31, 9.39], [-10.32, 5.55, 10.13], [-8.26, 1.85, 10.29], [-7.82, 0.01, 10.38], [-7.82, 3.69, 10.38], [-7.4, 5.55, 10.46], [-5.26, 1.85, 10.69], [-9.33, 4.01, 11.5], [-9.33, 7.09, 11.5], [-6.75, 3.39, 11.95], [-6.75, 0.32, 11.95], [-7.87, 5.55, 12.82], [-10.03, 1.85, 12.95], [0.0, 0.0, 13.03], [0.0, 3.7, 13.03], [-5.61, 5.55, 13.12], [-7.77, 1.85, 13.25], [-8.94, 4.0, 14.16], [-8.94, 7.1, 14.16], [-6.33, 3.4, 14.54], [-6.33, 0.3, 14.54], [-10.38, 5.55, 15.46], [-8.22, 1.85, 15.59], [-7.82, 0.0, 15.67], [-7.82, 3.7, 15.67], [-7.42, 5.55, 15.75], [-5.26, 1.85, 15.89], [-9.31, 4.0, 16.8], [-9.31, 7.1, 16.8], [-6.7, 3.4, 17.18], [-6.7, 0.3, 17.18], [-7.87, 5.55, 18.1], [-10.03, 1.85, 18.23], [0.0, 0.0, 18.31], [0.0, 3.7, 18.31], [-5.61, 5.55, 18.39], [-7.77, 1.85, 18.53], [-8.89, 4.02, 19.38], [-8.89, 7.08, 19.38], [-6.31, 3.39, 19.84], [-6.31, 0.32, 19.84], [-10.39, 5.55, 20.68], [-8.25, 1.85, 20.82], [-7.83, 0.01, 20.94], [-7.83, 3.7, 20.94], [-7.39, 5.55, 21.03], [-5.31, 1.85, 21.22], [-9.38, 4.0, 21.95], [-9.38, 7.1, 21.95], [-6.73, 3.37, 22.53], [-6.73, 0.33, 22.53], [-7.9, 5.55, 23.33], [-10.04, 1.85, 23.48], [-10.28, 7.35, 23.54], [-10.28, 3.76, 23.54], [-5.73, 5.55, 23.71], [-7.91, 1.85, 23.91], [-8.7, 3.86, 24.51], [-8.7, 7.24, 24.51], [-1.01, 0.1, 43.55], [-1.01, 3.63, 43.55], [-8.98, 5.57, 41.81], [-3.46, 5.57, 41.8], [-1.01, 1.86, 41.89], [-3.46, 1.86, 41.83], [-8.98, 1.87, 41.83], [-1.01, 3.59, 40.11], [-1.01, 0.15, 40.1], [-6.22, 3.85, 40.0], [-6.23, 7.29, 40.0], [-3.62, 1.87, 38.24], [-8.83, 1.87, 38.25], [-6.22, 5.57, 38.24], [-8.68, 5.57, 38.24], [-3.77, 5.57, 38.24], [-6.22, 7.31, 36.52], [-6.22, 3.83, 36.51], [-1.01, 0.12, 36.35], [-1.01, 3.61, 36.35], [-8.84, 5.57, 34.62], [-3.61, 5.57, 34.62], [-1.01, 1.87, 34.62], [-3.46, 1.87, 34.62], [-8.98, 1.86, 34.62], [-1.01, 3.61, 32.9], [-1.01, 0.13, 32.89], [-6.22, 3.83, 32.73], [-6.23, 7.31, 32.73], [-3.68, 1.87, 31.09], [-8.75, 1.87, 31.12], [-6.23, 5.57, 31.0], [-8.68, 5.56, 30.97], [-3.78, 5.57, 30.94], [-6.25, 7.31, 29.23], [-6.25, 3.82, 29.23], [-0.97, 0.06, 29.29], [-0.97, 3.66, 29.27], [-8.85, 5.55, 27.23], [-3.82, 5.55, 27.2], [-0.93, 1.85, 27.7], [-3.39, 1.85, 27.44], [-8.92, 1.86, 27.48], [-1.04, 3.56, 25.84], [-1.04, 0.14, 25.85]], "relaxed_positions_A": [[-1.66, 3.58, 6.85], [-1.65, 0.12, 6.85], [-2.44, 5.55, 7.53], [-4.78, 1.85, 7.58], [-5.34, 0.09, 7.85], [-5.34, 3.61, 7.85], [-0.23, 5.55, 7.8], [-2.57, 1.85, 7.91], [-3.71, 4.0, 8.79], [-3.7, 7.11, 8.79], [-1.05, 3.39, 9.39], [-1.05, 0.31, 9.39], [-5.1, 5.55, 10.13], [-3.04, 1.85, 10.29], [-2.61, 0.01, 10.38], [-2.61, 3.69, 10.38], [-2.19, 5.55, 10.46], [-0.04, 1.85, 10.69], [-4.12, 4.01, 11.5], [-4.12, 7.09, 11.5], [-1.54, 3.39, 11.95], [-1.54, 0.32, 11.95], [-2.66, 5.55, 12.82], [-4.82, 1.85, 12.95], [-5.21, 0.0, 13.03], [-5.21, 3.7, 13.03], [-0.4, 5.55, 13.12], [-2.56, 1.85, 13.25], [-3.73, 4.0, 14.16], [-3.73, 7.1, 14.16], [-1.12, 3.4, 14.54], [-1.12, 0.3, 14.54], [-5.16, 5.55, 15.46], [-3.0, 1.85, 15.59], [-2.61, 0.0, 15.67], [-2.61, 3.7, 15.67], [-2.21, 5.55, 15.75], [-0.05, 1.85, 15.89], [-4.1, 4.0, 16.8], [-4.1, 7.1, 16.8], [-1.49, 3.4, 17.18], [-1.49, 0.3, 17.18], [-2.66, 5.55, 18.1], [-4.82, 1.85, 18.23], [-5.21, 0.0, 18.31], [-5.21, 3.7, 18.31], [-0.4, 5.55, 18.39], [-2.56, 1.85, 18.53], [-3.71, 4.0, 19.43], [-3.71, 7.1, 19.43], [-1.11, 3.41, 19.87], [-1.11, 0.29, 19.87], [-5.18, 5.55, 20.67], [-2.99, 1.85, 20.89], [-2.6, 0.01, 20.99], [-2.6, 3.7, 20.99], [-2.2, 5.55, 21.09], [-0.1, 1.85, 21.26], [-4.14, 4.0, 22.0], [-4.14, 7.11, 22.0], [-1.52, 3.39, 22.64], [-1.52, 0.31, 22.64], [-2.61, 5.55, 23.42], [-5.02, 1.85, 23.63], [-5.12, 7.3, 23.5], [-5.12, 3.8, 23.5], [-0.35, 5.55, 23.73], [-2.76, 1.85, 24.12], [-3.69, 3.89, 24.59], [-3.69, 7.21, 24.59], [-6.87, 3.58, 6.85], [-6.87, 0.12, 6.85], [-7.66, 5.55, 7.53], [-9.99, 1.85, 7.58], [-0.12, 0.09, 7.85], [-0.12, 3.61, 7.85], [-5.45, 5.55, 7.8], [-7.78, 1.85, 7.91], [-8.92, 4.0, 8.79], [-8.92, 7.11, 8.79], [-6.27, 3.39, 9.39], [-6.27, 0.31, 9.39], [-10.32, 5.55, 10.13], [-8.26, 1.85, 10.29], [-7.82, 0.01, 10.38], [-7.82, 3.69, 10.38], [-7.4, 5.55, 10.46], [-5.26, 1.85, 10.69], [-9.33, 4.01, 11.5], [-9.33, 7.09, 11.5], [-6.75, 3.39, 11.95], [-6.75, 0.32, 11.95], [-7.87, 5.55, 12.82], [-10.03, 1.85, 12.95], [0.0, 0.0, 13.03], [0.0, 3.7, 13.03], [-5.61, 5.55, 13.12], [-7.77, 1.85, 13.25], [-8.94, 4.0, 14.16], [-8.94, 7.1, 14.16], [-6.33, 3.4, 14.54], [-6.33, 0.3, 14.54], [-10.38, 5.55, 15.46], [-8.22, 1.85, 15.59], [-7.82, 0.0, 15.67], [-7.82, 3.7, 15.67], [-7.42, 5.55, 15.75], [-5.26, 1.85, 15.89], [-9.31, 4.0, 16.8], [-9.31, 7.1, 16.8], [-6.7, 3.4, 17.18], [-6.7, 0.3, 17.18], [-7.87, 5.55, 18.1], [-10.03, 1.85, 18.23], [0.0, 0.0, 18.31], [0.0, 3.7, 18.31], [-5.61, 5.55, 18.39], [-7.77, 1.85, 18.53], [-8.92, 3.99, 19.42], [-8.92, 7.11, 19.42], [-6.33, 3.4, 19.84], [-6.33, 0.3, 19.84], [-10.38, 5.55, 20.69], [-8.22, 1.85, 20.9], [-7.83, 0.01, 20.95], [-7.83, 3.7, 20.95], [-7.44, 5.55, 21.01], [-5.29, 1.85, 21.22], [-9.35, 3.98, 22.01], [-9.35, 7.12, 22.01], [-6.7, 3.42, 22.53], [-6.7, 0.28, 22.53], [-7.89, 5.55, 23.36], [-10.1, 1.85, 23.56], [-10.28, 7.35, 23.58], [-10.28, 3.76, 23.58], [-5.69, 5.55, 23.77], [-7.9, 1.85, 23.89], [-8.71, 3.85, 24.57], [-8.71, 7.25, 24.57], [-1.01, 0.1, 43.58], [-1.02, 3.63, 43.58], [-8.98, 5.57, 41.83], [-3.47, 5.57, 41.83], [-1.01, 1.86, 41.92], [-3.47, 1.86, 41.86], [-8.99, 1.87, 41.86], [-1.01, 3.59, 40.13], [-1.01, 0.15, 40.13], [-6.23, 3.85, 40.02], [-6.23, 7.29, 40.03], [-3.62, 1.87, 38.27], [-8.83, 1.87, 38.27], [-6.23, 5.57, 38.27], [-8.68, 5.57, 38.26], [-3.77, 5.57, 38.26], [-6.23, 7.31, 36.54], [-6.23, 3.83, 36.54], [-1.01, 0.12, 36.38], [-1.01, 3.61, 36.38], [-8.84, 5.57, 34.65], [-3.61, 5.57, 34.65], [-1.01, 1.87, 34.65], [-3.47, 1.87, 34.65], [-8.98, 1.86, 34.65], [-1.01, 3.61, 32.92], [-1.01, 0.13, 32.92], [-6.22, 3.83, 32.76], [-6.23, 7.31, 32.76], [-3.69, 1.87, 31.08], [-8.76, 1.87, 31.11], [-6.24, 5.57, 31.01], [-8.68, 5.57, 31.03], [-3.8, 5.57, 30.99], [-6.26, 7.31, 29.28], [-6.26, 3.82, 29.28], [-0.97, 0.07, 29.34], [-0.97, 3.64, 29.34], [-8.87, 5.56, 27.19], [-3.88, 5.56, 27.14], [-0.96, 1.86, 27.73], [-3.41, 1.85, 27.56], [-8.96, 1.86, 27.56], [-1.07, 3.58, 25.94], [-1.07, 0.13, 25.94]], "largest_force_eV_per_A": 0.029}, "notes_on_the_results": {"warnings": ["Cs₂SnCl₆'s bare levels, and so the dipole, are those of its partly filled plane, and may be far from a real surface's. So may the line-up, where the crystals hardly bond."]}, "run_times": ["structure search with the learned potential PET-MAD and D3 (185 atoms): 236 s on 16 vCPUs (AMD EPYC).", "r²SCAN+rVV10 potentials and edges of a bulk crystal in our DFT code (20 atoms): 5 s on 16 vCPUs (AMD EPYC).", "HSE06 band edges of a bulk crystal in our DFT code (20 atoms): 28 s on 16 vCPUs (AMD EPYC).", "r²SCAN+rVV10 potentials and edges of a bulk crystal in our DFT code (9 atoms): 6 s on 16 vCPUs (AMD EPYC).", "HSE06 band edges of a bulk crystal in our DFT code (9 atoms): 10 s on 16 vCPUs (AMD EPYC).", "r²SCAN+rVV10 relaxation of a slab in our DFT code, 2 runs (140 to 185 atoms): 570 to 1,972 s each on 16 vCPUs (Intel Xeon).", "r²SCAN+rVV10 single point of a slab in our DFT code, 2 runs (140 to 185 atoms): 138 to 1,589 s each on 16 vCPUs (AMD EPYC, Intel Xeon).", "r²SCAN+rVV10 relaxation of a slab in our DFT code (45 atoms): 70 s on 16 vCPUs (Intel Xeon).", "r²SCAN+rVV10 single point of a slab in our DFT code (45 atoms): 24 s on 16 vCPUs (Intel Xeon)."]}